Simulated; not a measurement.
{"series": "Adsorption of water and the alcohols, ROH, on hydroxylated monoclinic ZrO₂(-111), with 2.3 terminal OH, 2.3 bridging OH and 2.3 H₂O per nm²", "what_changes": "the group R", "about": "These values are gathered from the members' own records, and the series may have further members that aren't given here. A pair of members is compared in the methods that have both. The methods disagree on it if two put it in opposite orders, each by more than any stated margin, and it's otherwise too close to tell if one is within that margin. Signs are counted likewise. A percentage is null where the mean size is within the margin. Agreement between methods doesn't show that they're right.", "quantities": [{"quantity": "adsorption energy, in eV", "methods_and_checks": ["Plane-wave PAW DFT, with one adsorbate in a periodic slab's cell. A learned potential proposed the poses, r²SCAN+rVV10 relaxed the best, and the other functionals took its lowest structure, which they relaxed again on metals and left as it was elsewhere, so another form may be lower in them. Each value is for the lowest structure found in which the adsorbate stays whole, counted from the clean slab and the free adsorbate, and is negative for binding. A member that reacted in every start, or in effect in its lowest structure, is missing. Reactions weren't searched for and no barrier was calculated, so a member with no remark on a lower product may be only metastable too. Members can also differ in their cell, as each one's coverage shows, and unlike surfaces in their slab's thickness and in how fully they're ended."], "members": [{"member": "H2O", "note": "0.8 per nm²; O bonded to the surface's Zr at 2.31 Å, hydrogen-bonded; its class is unchecked against measurements", "r²SCAN+rVV10": -1.06, "rev-vdW-DF2": -0.91, "RPBE-D3": -0.77, "HSE06-D3": -1.01, "ωB97M-V": -1.02}, {"member": "MeOH", "note": "0.8 per nm²; O bonded to the surface's Zr at 2.33 Å; its class is unchecked against measurements", "r²SCAN+rVV10": -1.18, "rev-vdW-DF2": -1.02, "RPBE-D3": -0.9, "HSE06-D3": -1.11, "ωB97M-V": -1.18}, {"member": "EtOH", "note": "0.8 per nm²; O bonded to the surface's Zr at 2.31 Å; its class is unchecked against measurements", "r²SCAN+rVV10": -1.22, "rev-vdW-DF2": -1.05, "RPBE-D3": -0.95, "HSE06-D3": -1.18, "ωB97M-V": -1.24}], "agreement": {"margin": 0.05, "all methods": {"on_each_member's_sign": {"agree": 3, "disagree": 0}, "on_each_pair's_order": {"agree": 2, "disagree": 0, "too_close_to_tell": 1}}, "rev-vdW-DF2 against r²SCAN+rVV10": {"on_each_member's_sign": {"agree": 3, "disagree": 0}, "on_each_pair's_order": {"agree": 2, "disagree": 0, "too_close_to_tell": 1}, "mean_difference": 0.16, "mean_absolute_difference_as_percent_of_the_mean_size": 13.9, "mean_absolute_difference_in_changes_between_members_as_percent_of_their_mean_size": 12.5}, "RPBE-D3 against r²SCAN+rVV10": {"on_each_member's_sign": {"agree": 3, "disagree": 0}, "on_each_pair's_order": {"agree": 2, "disagree": 0, "too_close_to_tell": 1}, "mean_difference": 0.28, "mean_absolute_difference_as_percent_of_the_mean_size": 24.3, "mean_absolute_difference_in_changes_between_members_as_percent_of_their_mean_size": 12.5}, "HSE06-D3 against r²SCAN+rVV10": {"on_each_member's_sign": {"agree": 3, "disagree": 0}, "on_each_pair's_order": {"agree": 2, "disagree": 0, "too_close_to_tell": 1}, "mean_difference": 0.0533, "mean_absolute_difference_as_percent_of_the_mean_size": 4.6, "mean_absolute_difference_in_changes_between_members_as_percent_of_their_mean_size": 18.7}, "ωB97M-V against r²SCAN+rVV10": {"on_each_member's_sign": {"agree": 3, "disagree": 0}, "on_each_pair's_order": {"agree": 2, "disagree": 0, "too_close_to_tell": 1}, "mean_difference": 0.00667, "mean_absolute_difference_as_percent_of_the_mean_size": 1.7, "mean_absolute_difference_in_changes_between_members_as_percent_of_their_mean_size": 37.5}}}]}